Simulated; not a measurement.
{"series": "Adsorption of Si(nPr)Cl3 on bare oxides", "what_changes": "the oxide", "about": "These values are gathered from the members' own records, and the series may have further members that aren't given here. A pair of members is compared in the methods that have both. The methods disagree on it if two put it in opposite orders, each by more than any stated margin, and it's otherwise too close to tell if one is within that margin. Signs are counted likewise. A percentage is null where the mean size is within the margin. Agreement between methods doesn't show that they're right.", "quantities": [{"quantity": "adsorption energy, in eV", "methods_and_checks": ["Plane-wave PAW DFT, with one adsorbate in a periodic slab's cell. A learned potential proposed the poses, r²SCAN+rVV10 relaxed the best, and the other functionals took its lowest structure, which they relaxed again on metals and left as it was elsewhere, so another form may be lower in them. Each value is for the lowest structure found in which the adsorbate stays whole, counted from the clean slab and the free adsorbate, and is negative for binding. A member that reacted in every start, or in effect in its lowest structure, is missing. Reactions weren't searched for and no barrier was calculated, so a member with no remark on a lower product may be only metastable too. Members can also differ in their cell, as each one's coverage shows, and unlike surfaces in their slab's thickness and in how fully they're ended."], "members": [{"member": "bare Cu₂O(111)", "note": "0.8 per nm²; Cl bonded to the surface's Cu at 2.25 Å; counted from another form of the clean slab, 0.11 eV below its first in r²SCAN+rVV10; the search also met a lower product of a reaction, at -2.68 eV in r²SCAN+rVV10; its class is unchecked against measurements", "r²SCAN+rVV10": -1.1, "rev-vdW-DF2": -0.88, "RPBE-D3": -1.15, "HSE06-D3": -1.39, "ωB97M-V": -1.24}, {"member": "bare α-MoO₃(010)", "note": "0.8 per nm²; no bond to the surface; its class is unchecked against measurements", "r²SCAN+rVV10": -0.42, "rev-vdW-DF2": -0.34, "RPBE-D3": -0.4, "HSE06-D3": -0.52, "ωB97M-V": -0.45}, {"member": "bare monoclinic WO₃(001)", "note": "0.9 per nm²; Cl bonded to the surface's W at 3.04 Å; the search also met a lower product of a reaction, at -1.31 eV in r²SCAN+rVV10; its class is unchecked against measurements", "r²SCAN+rVV10": -0.86, "rev-vdW-DF2": -0.65, "RPBE-D3": -0.76, "HSE06-D3": -0.98, "ωB97M-V": -0.91}], "agreement": {"margin": 0.05, "all methods": {"on_each_member's_sign": {"agree": 3, "disagree": 0}, "on_each_pair's_order": {"agree": 3, "disagree": 0}}, "rev-vdW-DF2 against r²SCAN+rVV10": {"on_each_member's_sign": {"agree": 3, "disagree": 0}, "on_each_pair's_order": {"agree": 3, "disagree": 0}, "mean_difference": 0.17, "mean_absolute_difference_as_percent_of_the_mean_size": 21.4, "mean_absolute_difference_in_changes_between_members_as_percent_of_their_mean_size": 20.6}, "RPBE-D3 against r²SCAN+rVV10": {"on_each_member's_sign": {"agree": 3, "disagree": 0}, "on_each_pair's_order": {"agree": 3, "disagree": 0}, "mean_difference": 0.0233, "mean_absolute_difference_as_percent_of_the_mean_size": 7.1, "mean_absolute_difference_in_changes_between_members_as_percent_of_their_mean_size": 22.1}, "HSE06-D3 against r²SCAN+rVV10": {"on_each_member's_sign": {"agree": 3, "disagree": 0}, "on_each_pair's_order": {"agree": 3, "disagree": 0}, "mean_difference": -0.17, "mean_absolute_difference_as_percent_of_the_mean_size": 21.4, "mean_absolute_difference_in_changes_between_members_as_percent_of_their_mean_size": 27.9}, "ωB97M-V against r²SCAN+rVV10": {"on_each_member's_sign": {"agree": 3, "disagree": 0}, "on_each_pair's_order": {"agree": 3, "disagree": 0}, "mean_difference": -0.0733, "mean_absolute_difference_as_percent_of_the_mean_size": 9.2, "mean_absolute_difference_in_changes_between_members_as_percent_of_their_mean_size": 16.2}}}]}